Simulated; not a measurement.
{"formula": "SrBOF3", "space_group": "P2_1/c", "property": "infrared spectrum", "method": {"name": "r²SCAN, from the harmonic vibrations at Γ and the Born charges", "program": "dft", "known_error": "In our tests of r²SCAN on 200 measured infrared and Raman lines of 41 crystals, half of the frequencies were within 1.6% and nine in ten within 7%, soft ones worst, but no intensity was compared with a measurement."}, "notes": ["By symmetry, the optical modes are 18Ag + 18Bg, seen in Raman spectra alone; and 17Au + 16Bu, seen in infrared spectra alone.", "Only a few kinds of bond are examined in naming a mode's motion, so it may also stretch others.", "The lines are at their harmonic, transverse frequencies. Stability away from Γ wasn't calculated. Intensities are areas, averaged over directions and for a mole of the formula as it's written. A relative one has the largest as 100, and is null where symmetry forbids the line. Brackets give the direction of the field that is absorbed. Only the main shares of the kinetic energy are given.", "The remaining notes are on the crystal's structure and ground state.", "The gap of a halide in r²SCAN is typically 25 to 35% too narrow, by our tests."], "structure": {"cell": {"a": 4.451, "b": 14.606, "c": 4.268, "beta": 91.28}, "sites": [["Sr", "4e", 0.229, 0.0875, 0.2586], ["B", "4e", 0.267, 0.7069, 0.6694], ["O", "4e", 0.196, 0.7138, 0.3445], ["F", "4e", 0.1248, 0.6244, 0.7772], ["F", "4e", 0.2715, 0.5068, 0.2571], ["F", "4e", 0.4133, 0.1859, 0.7814]], "relaxed_in": "r²SCAN", "starting_structure": "a guess, made by putting other elements into another crystal's structure, and relaxing or resizing it with learned potentials"}, "values": {"infrared_active_lines": 33, "strongest_line_cm-1": 1111, "its_intensity_km_per_mol": 781, "total_intensity_km_per_mol": 2876, "highest_polar_longitudinal_frequency_cm-1": 1268, "lines": [{"frequency_cm-1": 53, "symmetry": "Au (∥ b)", "relative_intensity": 0, "raman_active": false, "kinetic_energy": "Sr 77%, F 21%"}, {"frequency_cm-1": 68, "symmetry": "Ag", "relative_intensity": null, "raman_active": true, "kinetic_energy": "F 60%, O 19%"}, {"frequency_cm-1": 73, "symmetry": "Au (∥ b)", "relative_intensity": 0, "raman_active": false, "kinetic_energy": "Sr 80%, F 19%"}, {"frequency_cm-1": 78, "symmetry": "Ag", "relative_intensity": null, "raman_active": true, "kinetic_energy": "F 38%, Sr 34%, O 17%"}, {"frequency_cm-1": 81, "symmetry": "Bu (⊥ b)", "relative_intensity": 3, "raman_active": false, "kinetic_energy": "Sr 60%, F 35%"}, {"frequency_cm-1": 85, "symmetry": "Bg", "relative_intensity": null, "raman_active": true, "kinetic_energy": "F 55%, Sr 24%"}, {"frequency_cm-1": 100, "symmetry": "Bg", "relative_intensity": null, "raman_active": true, "kinetic_energy": "F 62%, Sr 29%"}, {"frequency_cm-1": 110, "symmetry": "Bg", "relative_intensity": null, "raman_active": true, "kinetic_energy": "Sr 93%"}, {"frequency_cm-1": 111, "symmetry": "Ag", "relative_intensity": null, "raman_active": true, "kinetic_energy": "Sr 86%"}, {"frequency_cm-1": 113, "symmetry": "Au (∥ b)", "relative_intensity": 6, "raman_active": false, "kinetic_energy": "F 53%, Sr 22%, O 20%"}, {"frequency_cm-1": 120, "symmetry": "Bu (⊥ b)", "relative_intensity": 6, "raman_active": false, "kinetic_energy": "Sr 47%, F 33%"}, {"frequency_cm-1": 124, "symmetry": "Bg", "relative_intensity": null, "raman_active": true, "kinetic_energy": "Sr 85%"}, {"frequency_cm-1": 125, "symmetry": "Au (∥ b)", "relative_intensity": 6, "raman_active": false, "kinetic_energy": "F 66%, Sr 30%"}, {"frequency_cm-1": 135, "symmetry": "Bu (⊥ b)", "relative_intensity": 8, "raman_active": false, "kinetic_energy": "Sr 36%, F 30%, O 24%"}, {"frequency_cm-1": 139, "symmetry": "Ag", "relative_intensity": null, "raman_active": true, "kinetic_energy": "Sr 65%, F 20%"}, {"frequency_cm-1": 148, "symmetry": "Ag", "relative_intensity": null, "raman_active": true, "kinetic_energy": "F 50%, Sr 24%, O 23%"}, {"frequency_cm-1": 159, "symmetry": "Ag", "relative_intensity": null, "raman_active": true, "kinetic_energy": "Sr 75%, F 20%"}, {"frequency_cm-1": 160, "symmetry": "Bg", "relative_intensity": null, "raman_active": true, "kinetic_energy": "F 54%, O 26%, Sr 18%"}, {"frequency_cm-1": 163, "symmetry": "Bu (⊥ b)", "relative_intensity": 0, "raman_active": false, "kinetic_energy": "F 72%, O 16%"}, {"frequency_cm-1": 171, "symmetry": "Au (∥ b)", "relative_intensity": 1, "raman_active": false, "kinetic_energy": "F 72%, O 22%"}, {"frequency_cm-1": 199, "symmetry": "Bg", "relative_intensity": null, "raman_active": true, "kinetic_energy": "Sr 48%, F 35%"}, {"frequency_cm-1": 204, "symmetry": "Bu (⊥ b)", "relative_intensity": 14, "raman_active": false, "kinetic_energy": "F 86%"}, {"frequency_cm-1": 204, "symmetry": "Au (∥ b)", "relative_intensity": 0, "raman_active": false, "kinetic_energy": "F 81%, Sr 16%"}, {"frequency_cm-1": 222, "symmetry": "Au (∥ b)", "relative_intensity": 0, "raman_active": false, "kinetic_energy": "F 86%"}, {"frequency_cm-1": 222, "symmetry": "Bu (⊥ b)", "relative_intensity": 16, "raman_active": false, "kinetic_energy": "F 87%"}, {"frequency_cm-1": 237, "symmetry": "Ag", "relative_intensity": null, "raman_active": true, "kinetic_energy": "F 83%"}, {"frequency_cm-1": 237, "symmetry": "Ag", "relative_intensity": null, "raman_active": true, "kinetic_energy": "F 99%"}, {"frequency_cm-1": 240, "symmetry": "Bg", "relative_intensity": null, "raman_active": true, "kinetic_energy": "F 97%"}, {"frequency_cm-1": 253, "symmetry": "Bg", "relative_intensity": null, "raman_active": true, "kinetic_energy": "F 99%"}, {"frequency_cm-1": 255, "symmetry": "Bu (⊥ b)", "relative_intensity": 1, "raman_active": false, "kinetic_energy": "F 82%"}, {"frequency_cm-1": 271, "symmetry": "Ag", "relative_intensity": null, "raman_active": true, "kinetic_energy": "F 95%"}, {"frequency_cm-1": 281, "symmetry": "Bg", "relative_intensity": null, "raman_active": true, "kinetic_energy": "F 99%"}, {"frequency_cm-1": 285, "symmetry": "Ag", "relative_intensity": null, "raman_active": true, "kinetic_energy": "F 98%"}, {"frequency_cm-1": 295, "symmetry": "Bu (⊥ b)", "relative_intensity": 1, "raman_active": false, "kinetic_energy": "F 89%"}, {"frequency_cm-1": 295, "symmetry": "Au (∥ b)", "relative_intensity": 11, "raman_active": false, "kinetic_energy": "F 92%"}, {"frequency_cm-1": 298, "symmetry": "Ag", "relative_intensity": null, "raman_active": true, "kinetic_energy": "F 89%"}, {"frequency_cm-1": 298, "symmetry": "Au (∥ b)", "relative_intensity": 0, "raman_active": false, "kinetic_energy": "F 96%"}, {"frequency_cm-1": 304, "symmetry": "Bg", "relative_intensity": null, "raman_active": true, "kinetic_energy": "F 96%"}, {"frequency_cm-1": 349, "symmetry": "Bu (⊥ b)", "relative_intensity": 0, "raman_active": false, "kinetic_energy": "F 84%, Sr 16%"}, {"frequency_cm-1": 390, "symmetry": "Au (∥ b)", "relative_intensity": 0, "raman_active": false, "kinetic_energy": "F 69%, O 27%"}, {"frequency_cm-1": 391, "symmetry": "Bg", "relative_intensity": null, "raman_active": true, "kinetic_energy": "F 69%, O 27%"}, {"frequency_cm-1": 432, "symmetry": "Bu (⊥ b)", "relative_intensity": 0, "raman_active": false, "kinetic_energy": "F 63%, O 29%"}, {"frequency_cm-1": 432, "symmetry": "Ag", "relative_intensity": null, "raman_active": true, "kinetic_energy": "F 63%, O 29%"}, {"frequency_cm-1": 472, "symmetry": "Au (∥ b)", "relative_intensity": 0, "raman_active": false, "kinetic_energy": "F 59%, O 35%"}, {"frequency_cm-1": 472, "symmetry": "Bg", "relative_intensity": null, "raman_active": true, "kinetic_energy": "F 59%, O 34%"}, {"frequency_cm-1": 513, "symmetry": "Au (∥ b)", "relative_intensity": 0, "raman_active": false, "kinetic_energy": "F 67%, O 25%"}, {"frequency_cm-1": 514, "symmetry": "Bg", "relative_intensity": null, "raman_active": true, "kinetic_energy": "F 68%, O 25%"}, {"frequency_cm-1": 557, "symmetry": "Bu (⊥ b)", "relative_intensity": 0, "raman_active": false, "kinetic_energy": "F 64%, O 32%"}, {"frequency_cm-1": 557, "symmetry": "Ag", "relative_intensity": null, "raman_active": true, "kinetic_energy": "F 64%, O 32%"}, {"frequency_cm-1": 636, "symmetry": "Bu (⊥ b)", "relative_intensity": 6, "raman_active": false, "kinetic_energy": "F 55%, O 26%, B 19%"}, {"frequency_cm-1": 637, "symmetry": "Ag", "relative_intensity": null, "raman_active": true, "kinetic_energy": "F 55%, O 26%, B 19%"}, {"frequency_cm-1": 672, "symmetry": "Au (∥ b)", "relative_intensity": 2, "raman_active": false, "kinetic_energy": "F 52%, O 44%"}, {"frequency_cm-1": 674, "symmetry": "Bg", "relative_intensity": null, "raman_active": true, "kinetic_energy": "F 50%, O 46%"}, {"frequency_cm-1": 715, "symmetry": "Ag", "relative_intensity": null, "raman_active": true, "kinetic_energy": "O 51%, F 35%"}, {"frequency_cm-1": 716, "symmetry": "Bu (⊥ b)", "relative_intensity": 10, "raman_active": false, "kinetic_energy": "O 51%, F 35%"}, {"frequency_cm-1": 791, "symmetry": "Au (∥ b)", "relative_intensity": 1, "raman_active": false, "kinetic_energy": "B 75%, F 16%", "motion": "stretches B–F"}, {"frequency_cm-1": 792, "symmetry": "Bg", "relative_intensity": null, "raman_active": true, "kinetic_energy": "B 76%, F 16%", "motion": "stretches B–F"}, {"frequency_cm-1": 888, "symmetry": "Ag", "relative_intensity": null, "raman_active": true, "kinetic_energy": "B 76%, O 16%", "motion": "stretches B–F"}, {"frequency_cm-1": 889, "symmetry": "Bu (⊥ b)", "relative_intensity": 68, "raman_active": false, "kinetic_energy": "B 76%, O 16%", "motion": "stretches B–F"}, {"frequency_cm-1": 902, "symmetry": "Au (∥ b)", "relative_intensity": 20, "raman_active": false, "kinetic_energy": "B 47%, O 36%, F 17%", "motion": "stretches B–F"}, {"frequency_cm-1": 924, "symmetry": "Bg", "relative_intensity": null, "raman_active": true, "kinetic_energy": "O 45%, B 37%, F 19%"}, {"frequency_cm-1": 1024, "symmetry": "Ag", "relative_intensity": null, "raman_active": true, "kinetic_energy": "B 85%", "motion": "stretches B–F"}, {"frequency_cm-1": 1025, "symmetry": "Bu (⊥ b)", "relative_intensity": 14, "raman_active": false, "kinetic_energy": "B 85%", "motion": "stretches B–F"}, {"frequency_cm-1": 1111, "symmetry": "Ag", "relative_intensity": null, "raman_active": true, "kinetic_energy": "B 55%, O 45%", "motion": "stretches B–O"}, {"frequency_cm-1": 1111, "symmetry": "Bu (⊥ b)", "relative_intensity": 100, "raman_active": false, "kinetic_energy": "B 55%, O 45%", "motion": "stretches B–O"}, {"frequency_cm-1": 1131, "symmetry": "Au (∥ b)", "relative_intensity": 21, "raman_active": false, "kinetic_energy": "B 55%, O 45%", "motion": "stretches B–O"}, {"frequency_cm-1": 1143, "symmetry": "Bg", "relative_intensity": null, "raman_active": true, "kinetic_energy": "B 73%, O 27%", "motion": "stretches B–O"}, {"frequency_cm-1": 1201, "symmetry": "Au (∥ b)", "relative_intensity": 49, "raman_active": false, "kinetic_energy": "B 79%, O 20%", "motion": "stretches B–O"}, {"frequency_cm-1": 1268, "symmetry": "Bg", "relative_intensity": null, "raman_active": true, "kinetic_energy": "B 69%, O 29%", "motion": "stretches B–O"}]}, "ground_state": {"method": "r²SCAN", "program": "dft", "energy_above_hull_meV_per_atom": 4, "magnetic_order": "none"}, "notes_on_the_results": {"notes": ["The Born charges, as means over directions and each element's atoms, are 2.50 for Sr, 2.38 for B, −1.58 for O and −1.10 for F. A line's dipole needn't follow from the mean Born charges, since their principal values run from −2.30 to −1.02 for O and from −1.57 to −0.69 for F."]}, "run_times": {"this_property": ["r²SCAN DFPT Γ-point phonons, permittivity and Born charges with their ground state (24 atoms, 32 k-points, further k-points of its own for the field's response): 33 s on 16 vCPUs (AMD EPYC)."]}}